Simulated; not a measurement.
{"property": "local vibrational modes of a defect", "host": "silicon", "formula": "Si", "defect": "Sn on a site of Si paired with an interstitial N", "symbol": "Sn_Si–N_i", "charge": "-1", "space_group_of_the_host": "Fd-3m", "series": ["Local modes of an interstitial N paired with another defect, in silicon", "Local modes of Sn_Si–N_i in silicon, by charge", "Local modes of Sn_Si–N_i(-1) across hosts"], "method": "Every value is calculated by DFT, and not measured, in the plane-wave PAW program VASP 6.6.1, and is in the meta-GGA r²SCAN unless it's under another method's name. The cell has 216 sites, on the lattice of r²SCAN in our DFT code, with one mean-value k-point, a cutoff of 500 eV and the PAW files N_GW_new, Si and Sn_d. Its charge has a uniform background, and its forces no correction for that. Each run began with a rough one in PBEsol, from neutral atoms, whose mismatch in charge can set off a BRMIX warning there. The form and spin that it starts from were the lowest at this charge in HSE06, in a search of many sites, shapes and spins in our DFT code, on an earlier build, in which this charge is stable for some Fermi levels. That leaves out states whose carrier spreads into the host's bands. Such a search misses a lower form in about 4% of cases. r²SCAN relaxed that start, and moved the light atom (N#1) by ±0.02 Å along three axes. The other force constants began as the perfect supercell's in r²SCAN, with guessed springs for new bonds. Those that a local mode needs were then calculated, by further moves along it, until at least 95% of it lay along calculated moves. That analysis is by our own code. To compare methods, r²SCAN, the screened hybrid HSE06 and the GGAs PBEsol and RPBE were each set to relax the defect in a cell of 64 sites with one k-point, and to move it there along the highest of those modes, up to three (only the highest of a degenerate set), allowing for a small change in their shape. All keep that one lattice. Each method's own would change its values. There is no dispersion term, spin–orbit coupling, temperature or zero-point expansion of the lattice.", "lab_check": "For modes of heavier atoms, r²SCAN passed a check against 45 measured lines in semiconductors, with none in an oxide. It found no mode for one. Its harmonic values of the rest were 2.0% off on average and 9% at worst, and its changes between defects in one host were 8% off, with the right sign in 269 of the 270 that were over 3%. HSE06 was about 2% off, and PBEsol and RPBE 3 to 4% too low. Over both H and heavier atoms, 45 isotope shifts were 4.6% off. Most of the measured lines were read in abstracts, reviews and tables, and no mode in a gap of the host's bands was among them.", "known_error": "In four defects in silicon, a 2×2×2 k-mesh changed the local modes in this cell by at most 1.3%. But it changed the two of H beside Pt by 6% and 25%, and H beside Ag didn't converge on it, so a defect with a deep level and a soft bond can be much further off. Harder PAW files at 950 eV changed 115 defects' modes by 0.5% on average and 7% at most. Moving every atom changed three defects' by at most 0.2%. A mode near a band's edge can count as local in one cell and not in another, and one can be missed if it's weakly localised, above all in a gap, or if it lies mostly on a displaced neighbour. Under 1,000 cm⁻¹ HSE06's values, which come from its forces, are now and then rough. ", "definitions": "A local mode here lies outside the perfect crystal's phonon bands (over 1% above their top, or in a gap and 2.5% clear of them), and has at least 30% of its kinetic energy on the light atoms and their neighbours. The defect's other atoms may have modes of their own, which are given apart, and only where they were calculated and lie over 2% above the bands. The point group is that of the atoms within about 3 Å of the defect, to 0.05 Å. Modes that it makes degenerate are given as one, at their mean, since the cell's shape and its k-points can split them, and can lower the point group too. Wavenumbers are harmonic unless they're called anharmonic, and are for each element's commonest isotope. Whether a mode shows in infrared absorption or Raman scattering isn't calculated. A light atom's force constants and own wavenumbers are with every other atom held, along its three principal axes, and aren't lines of a spectrum. Its quartiles are those of the wavenumbers among which its kinetic energy along that axis is shared once all atoms move. Inside the host's bands these are rough, since they rest mostly on the perfect crystal's force constants, and are no sharp lines. A small v is a vacancy.", "notes": ["In the search this charge was stable over less than 0.15 eV of Fermi levels in HSE06 and not stable in r²SCAN, so it may not occur in equilibrium."], "structure_in_r²SCAN": {"shape": "One N lies between the sites, with 3 Si at 1.74 to 1.76 Å. One Sn lies on a 4-fold site of Si, with 4 Si at 2.55 to 2.61 Å. Those two atoms are 3.84 Å apart. Of the host's other atoms, these have drawn apart: Si–Si from 2.36 to 3.09 Å.", "point_group": "Cs", "atoms_Å": {"N#1": "0.000 0.000 0.000", "Si#2": "1.161 -1.159 -0.578", "Si#3": "-0.307 0.338 1.694", "Si#4": "-1.151 1.155 -0.657", "Sn#5": "2.615 -2.611 1.025"}, "largest_force_left_eV/Å": 0.008}, "electrons_in_r²SCAN": {"net_spin_μB": 0, "least_gap_within_one_spin_at_the_k_point_eV": 0.47, "energies_of_other_net_spins_above_it_unrelaxed_with_64_sites_and_one_k_point_eV": {"2 μB": 0.54}}, "top_of_the_host's_phonon_bands_in_r²SCAN": "519 cm⁻¹, from the force constants of a perfect cell of 216 sites.", "local_modes": [{"r²SCAN_wavenumber_cm⁻¹": 914, "degeneracy": 1, "lies": "76% above the host's phonon bands", "shares_of_its_kinetic_energy": {"N#1": 0.8, "Si#2": 0.1, "Si#4": 0.06, "Si#3": 0.03}, "moves_for_a_longest_of_1": {"N#1": "-0.68 0.68 0.30", "Si#2": "0.17 -0.17 -0.09", "Si#3": "0.03 -0.03 -0.14", "Si#4": "0.13 -0.13 0.08"}, "changes_of_bonds_with_those_moves": {"N#1–Si#2": 1.25, "N#1–Si#3": -0.68, "N#1–Si#4": -0.97}, "direction_of_N#1's_move": "17° from a ⟨110⟩ direction", "isotopes_in_r²SCAN": [{"change": "¹⁵N in place of ¹⁴N at N#1", "wavenumber_cm⁻¹": 889, "shift_cm⁻¹": -24.6}], "by_method_with_64_sites_and_one_k_point_cm⁻¹": {"r²SCAN": 918, "HSE06": 930, "PBEsol": 905, "RPBE": 900}, "methods'_range_as_%_of_their_mean": 3.3}, {"r²SCAN_wavenumber_cm⁻¹": 761, "degeneracy": 1, "lies": "47% above the host's phonon bands", "shares_of_its_kinetic_energy": {"N#1": 0.75, "Si#3": 0.18, "Si#4": 0.06}, "moves_for_a_longest_of_1": {"N#1": "-0.22 0.21 -0.95", "Si#3": "-0.03 0.04 0.34", "Si#4": "0.13 -0.13 0.10"}, "changes_of_bonds_with_those_moves": {"N#1–Si#3": 1.18, "N#1–Si#4": -0.84}, "direction_of_N#1's_move": "18° from a ⟨100⟩ direction", "isotopes_in_r²SCAN": [{"change": "¹⁵N in place of ¹⁴N at N#1", "wavenumber_cm⁻¹": 742, "shift_cm⁻¹": -19.1}, {"change": "³⁰Si in place of ²⁸Si at Si#3", "wavenumber_cm⁻¹": 756, "shift_cm⁻¹": -4.5}], "by_method_with_64_sites_and_one_k_point_cm⁻¹": {"r²SCAN": 748, "HSE06": 756, "PBEsol": 732, "RPBE": 726}, "methods'_range_as_%_of_their_mean": 4.1}, {"r²SCAN_wavenumber_cm⁻¹": 548, "degeneracy": 1, "lies": "6% above the host's phonon bands", "motion": "It's mostly a motion of other atoms, with under a tenth of its kinetic energy on N#1.", "shares_of_its_kinetic_energy": {"Si#2": 0.36, "Si#4": 0.28, "Si#3": 0.19}, "moves_for_a_longest_of_1": {"N#1": "-0.01 -0.03 0.19", "Si#2": "0.63 -0.66 -0.41", "Si#3": "0.07 0.08 0.71", "Si#4": "-0.59 0.52 -0.41"}, "changes_of_bonds_with_those_moves": {"N#1–Si#2": 1.05, "N#1–Si#3": 0.51, "N#1–Si#4": 0.96}, "by_method_with_64_sites_and_one_k_point_cm⁻¹": {"r²SCAN": 551, "HSE06": 559, "PBEsol": 540, "RPBE": 540}, "methods'_range_as_%_of_their_mean": 3.4}], "light_atoms_in_r²SCAN": [{"atom": "N#1", "neighbours_Å": {"Si#2": 1.739, "Si#3": 1.755, "Si#4": 1.758}, "principal_axes": [{"axis": "-0.68 0.68 0.29", "force_constant_eV/Å²": 35.1, "own_wavenumber_cm⁻¹": 826, "quartiles_cm⁻¹": [910, 910, 910]}, {"axis": "-0.20 0.20 -0.96", "force_constant_eV/Å²": 23.3, "own_wavenumber_cm⁻¹": 673, "quartiles_cm⁻¹": [550, 760, 760]}, {"axis": "0.71 0.71 0.00", "force_constant_eV/Å²": 3.95, "own_wavenumber_cm⁻¹": 277, "quartiles_cm⁻¹": [230, 270, 310]}]}], "bonds_by_method_with_64_sites_and_one_k_point_Å": {"mean from N#1 to Si#2, Si#3 and Si#4": {"r²SCAN": 1.748, "HSE06": 1.747, "PBEsol": 1.755, "RPBE": 1.761}}, "host_crystal": {"primitive_cell_Å": ["0.0000 2.7221 -2.7221", "-2.7221 -2.7221 0.0000", "0.0000 2.7221 2.7221"], "supercell_matrices": {"216 sites": [[-3, -6, -3], [-3, 0, 3], [-3, 0, -3]], "64 sites": [[-2, -4, -2], [-2, 0, 2], [-2, 0, -2]]}}, "run_times": ["r²SCAN relaxation, force constants and local modes, in VASP, in the main cell (217 atoms): 2,970 s on 32 vCPUs (AMD EPYC).", "r²SCAN relaxation and displacements, in VASP, in the small cell (65 atoms): 468 s on 16 vCPUs (AMD EPYC).", "HSE06 relaxation and displacements, in VASP, in the small cell (65 atoms): 1,278 s on 16 vCPUs (AMD EPYC).", "PBEsol relaxation and displacements, in VASP, in the small cell (65 atoms): 204 s on 16 vCPUs (AMD EPYC).", "RPBE relaxation and displacements, in VASP, in the small cell (65 atoms): 159 s on 16 vCPUs (AMD EPYC).", "r²SCAN single point at another spin, in VASP, in the small cell (65 atoms): 121 s on 16 vCPUs (AMD EPYC)."]}